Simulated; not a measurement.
{"material": "amorphous Si₂₀Ge₁₇As₅Te₅₈", "family": "chalcogenide glasses", "design": {"Ge": 17, "As": 5, "Sb": 0, "Si": 20, "Ga": 0, "chalcogens": {"Te": 100}}, "nominal_atomic_percent": {"Si": 20, "Ge": 17, "As": 5, "Te": 58.0}, "method": "One small cell of this glass, which a learned potential quenched from the melt. r²SCAN-D3 in the DFT code relaxed the atoms without spin, in a cell whose volume the potential had set, and HSE06 was run on the result. A gap lies between a cell's highest filled and lowest empty levels at Γ. The gap without tail states leaves about four orbitals per hundred atoms out of each band. The formation energy is from the elements' crystals, with no correction. The quench is many orders of magnitude faster than any real melt's, and the glass has no hydrogen or pores, so a deposited film may be denser or lighter. This composition may crystallise or unmix when it is really melted. In tests r²SCAN-D3 lowered the potential's resting cells by 20 to 75 meV/atom, so the potential's structures are approximate.", "check_against_measurements": "None of these values has been checked against measurements.", "atoms_in_the_cell": {"As": 4, "Ge": 13, "Si": 16, "Te": 46}, "shows_crystalline_order": false, "formation_energy_ev_per_atom": 0.029, "r2scan_gap_ev": 0.721, "r2scan_gap_without_tail_states_ev": 1.261, "hse06_gap_ev": 1.025, "hse06_gap_without_tail_states_ev": 1.649, "relaxation": {"converged": true, "steps": 21, "energy_change_ev": -1.688, "largest_force_left_ev_per_angstrom": 0.046}, "structure_from_the_learned_potential": {"cubic_cell_side_angstrom": 13.932, "positions_angstrom": {"As": [[7.249, 1.723, 5.402], [2.636, 3.587, 10.878], [5.24, 4.044, 1.939], [1.342, 0.606, 12.674]], "Ge": [[1.797, 1.253, 4.859], [12.783, 8.053, 4.913], [1.713, 12.728, 2.5], [13.126, 4.478, 10.221], [1.592, 6.301, 7.843], [5.282, 0.971, 6.93], [7.364, 0.021, 0.824], [5.455, 2.396, 3.82], [0.053, 11.909, 5.493], [4.781, 6.917, 12.734], [7.216, 13.115, 4.307], [7.669, 3.855, 6.855], [9.338, 2.127, 3.186]], "Si": [[13.801, 9.668, 6.366], [5.663, 8.037, 0.778], [4.177, 7.605, 2.595], [6.717, 5.527, 3.101], [0.363, 7.365, 3.113], [5.794, 12.48, 11.146], [4.728, 4.218, 9.914], [4.711, 10.72, 12.327], [12.194, 7.389, 8.688], [7.873, 10.828, 8.442], [3.305, 5.548, 2.0], [8.612, 9.946, 5.472], [10.745, 4.289, 9.606], [0.975, 12.285, 12.085], [2.873, 1.214, 10.972], [13.075, 1.426, 12.289]], "Te": [[7.985, 2.634, 0.922], [8.747, 4.838, 4.421], [10.025, 6.705, 9.814], [5.01, 0.702, 12.235], [11.697, 0.996, 10.241], [3.633, 2.939, 5.747], [12.545, 11.668, 12.707], [2.211, 9.124, 2.981], [1.612, 11.533, 9.781], [2.598, 12.654, 5.269], [1.635, 1.478, 2.298], [2.57, 0.031, 8.774], [6.329, 10.421, 0.314], [10.206, 3.137, 7.424], [2.132, 8.929, 7.111], [9.087, 10.381, 10.609], [5.364, 6.945, 4.708], [10.367, 8.845, 4.011], [1.371, 5.069, 3.578], [9.729, 2.731, 11.299], [8.273, 12.809, 11.64], [2.554, 11.088, 13.657], [11.717, 2.905, 2.044], [1.097, 3.307, 8.764], [13.025, 7.27, 0.937], [12.531, 6.009, 6.568], [2.479, 5.956, 13.576], [5.616, 11.99, 8.653], [13.315, 3.865, 12.771], [6.255, 4.974, 11.795], [11.919, 0.125, 0.191], [5.156, 0.047, 2.594], [13.387, 1.903, 5.818], [4.364, 6.092, 8.323], [13.074, 12.212, 3.114], [11.19, 5.638, 2.267], [12.101, 9.872, 8.237], [0.245, 6.96, 10.263], [7.673, 8.563, 7.363], [12.778, 13.51, 7.137], [7.858, 6.96, 1.348], [9.317, 13.195, 2.643], [6.58, 10.48, 4.089], [9.207, 12.121, 6.688], [4.469, 8.692, 10.842], [6.229, 2.337, 9.08]]}}, "structure_relaxed_by_dft": {"cubic_cell_side_angstrom": 13.932, "positions_angstrom": {"As": [[7.163, 1.681, 5.356], [2.607, 3.445, 10.75], [5.285, 4.1, 2.024], [1.266, 0.65, 12.842]], "Ge": [[1.808, 1.27, 4.63], [12.742, 8.328, 4.851], [2.074, 12.521, 2.371], [13.123, 4.168, 10.019], [1.618, 6.116, 7.441], [5.157, 0.907, 6.889], [7.699, 0.223, 1.061], [5.367, 2.42, 3.836], [0.017, 11.872, 5.429], [4.661, 6.876, 12.708], [7.323, 13.358, 4.129], [7.712, 3.755, 6.787], [9.749, 2.42, 3.437]], "Si": [[13.817, 9.686, 6.508], [5.586, 7.993, 0.722], [4.146, 7.63, 2.555], [6.82, 5.672, 3.066], [0.345, 7.617, 3.053], [5.747, 12.377, 11.237], [4.683, 4.083, 9.784], [4.614, 10.597, 12.305], [12.048, 7.224, 8.439], [7.997, 10.733, 8.595], [3.282, 5.531, 2.118], [8.846, 10.176, 5.626], [10.727, 3.986, 9.477], [0.721, 12.361, 12.3], [2.873, 1.122, 11.19], [13.025, 1.493, 12.394]], "Te": [[8.25, 2.808, 1.25], [8.81, 5.043, 4.458], [10.052, 6.407, 9.784], [5.073, 0.609, 12.376], [11.628, 0.769, 10.399], [3.57, 2.928, 5.767], [12.461, 11.804, 13.354], [2.289, 9.281, 2.965], [0.3, 12.321, 9.817], [2.534, 12.725, 5.265], [1.98, 1.45, 2.098], [2.72, 13.496, 9.188], [6.113, 10.41, 0.39], [10.23, 2.893, 7.266], [2.107, 8.842, 7.208], [8.927, 10.161, 10.843], [5.617, 7.335, 4.568], [10.459, 9.337, 3.852], [1.32, 5.329, 3.698], [9.676, 2.574, 11.272], [8.22, 12.629, 11.817], [2.287, 10.737, 13.375], [12.185, 3.218, 2.068], [1.04, 2.82, 8.748], [12.987, 7.478, 0.881], [12.232, 6.134, 6.161], [2.434, 5.865, 13.666], [5.688, 11.806, 8.742], [13.188, 3.97, 12.616], [6.059, 4.802, 11.819], [11.862, 0.598, 0.501], [5.167, 0.105, 2.595], [13.24, 1.798, 5.14], [4.314, 5.952, 8.188], [13.382, 11.843, 2.917], [11.153, 5.86, 2.176], [12.0, 9.717, 8.292], [0.164, 6.628, 9.859], [8.054, 8.535, 7.367], [12.827, 13.691, 6.9], [7.82, 6.93, 1.12], [9.6, 13.309, 2.899], [6.658, 10.848, 4.494], [9.376, 12.21, 7.057], [4.591, 8.607, 10.755], [6.215, 2.198, 9.021]]}}, "run_times": ["a learned potential's quench at 0.5 K/ps in LAMMPS, 4 melts to a run, 4 runs (400 atoms): 6,121 to 6,643 s each on 4 vCPUs (AMD EPYC).", "a learned potential's quench of 6 small cells in LAMMPS (81 atoms): 235 s on 4 vCPUs (AMD EPYC).", "r²SCAN-D3 relaxation, 6 runs (79 to 81 atoms): 165 to 563 s each on 16 vCPUs (AMD EPYC, Intel Xeon).", "r²SCAN-D3 single point, 6 runs (79 to 81 atoms): 15 to 38 s each on 16 vCPUs (AMD EPYC, Intel Xeon).", "HSE06 single point, 6 runs (79 to 81 atoms): 27 to 94 s each on 16 vCPUs (AMD EPYC, Intel Xeon)."]}